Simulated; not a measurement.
{"series": "Adsorption of the dimethylaminosilanes on a free monolayer of MoS₂", "what_changes": "the number of amino groups", "about": "These values are gathered from the members' own records, and the series may have further members that aren't given here. A pair of members is compared in the methods that have both. The methods disagree on it if two put it in opposite orders, each by more than any stated margin, and it's otherwise too close to tell if one is within that margin. Signs are counted likewise. A percentage is null where the mean size is within the margin. Agreement between methods doesn't show that they're right.", "quantities": [{"quantity": "adsorption energy, in eV", "methods_and_checks": ["Plane-wave PAW DFT, with one adsorbate in a periodic slab's cell. A learned potential proposed the poses, r²SCAN+rVV10 relaxed the best, and the other functionals took its lowest structure, which they relaxed again on metals and left as it was elsewhere, so another form may be lower in them. Each value is for the lowest structure found in which the adsorbate stays whole, counted from the clean slab and the free adsorbate, and is negative for binding. A member that reacted in every start, or in effect in its lowest structure, is missing. Reactions weren't searched for and no barrier was calculated, so a member with no remark on a lower product may be only metastable too. Members can also differ in their cell, as each one's coverage shows, and unlike surfaces in their slab's thickness and in how fully they're ended."], "members": [{"member": "SiH4", "note": "0.7 per nm²; no bond to the surface; its class is unchecked against measurements", "r²SCAN+rVV10": -0.18, "rev-vdW-DF2": -0.19, "RPBE-D3": -0.22, "HSE06-D3": -0.31, "ωB97M-V": -0.23}, {"member": "SiH3(NMe2)", "note": "0.7 per nm²; no bond to the surface; its class is unchecked against measurements", "r²SCAN+rVV10": -0.45, "rev-vdW-DF2": -0.45, "RPBE-D3": -0.5, "HSE06-D3": -0.64, "ωB97M-V": -0.55}, {"member": "SiH2(NMe2)2", "note": "0.7 per nm²; no bond to the surface; its class is unchecked against measurements", "r²SCAN+rVV10": -0.46, "rev-vdW-DF2": -0.47, "RPBE-D3": -0.53, "HSE06-D3": -0.67, "ωB97M-V": -0.58}, {"member": "SiH(NMe2)3", "note": "0.7 per nm²; no bond to the surface; its class is unchecked against measurements", "r²SCAN+rVV10": -0.59, "rev-vdW-DF2": -0.59, "RPBE-D3": -0.68, "HSE06-D3": -0.89, "ωB97M-V": -0.74}], "agreement": {"margin": 0.05, "all methods": {"on_each_member's_sign": {"agree": 4, "disagree": 0}, "on_each_pair's_order": {"agree": 5, "disagree": 0, "too_close_to_tell": 1}}, "rev-vdW-DF2 against r²SCAN+rVV10": {"on_each_member's_sign": {"agree": 4, "disagree": 0}, "on_each_pair's_order": {"agree": 5, "disagree": 0, "too_close_to_tell": 1}, "mean_difference": -0.005, "mean_absolute_difference_as_percent_of_the_mean_size": 1.2, "mean_absolute_difference_in_changes_between_members_as_percent_of_their_mean_size": 3.2}, "RPBE-D3 against r²SCAN+rVV10": {"on_each_member's_sign": {"agree": 4, "disagree": 0}, "on_each_pair's_order": {"agree": 5, "disagree": 0, "too_close_to_tell": 1}, "mean_difference": -0.0625, "mean_absolute_difference_as_percent_of_the_mean_size": 14.9, "mean_absolute_difference_in_changes_between_members_as_percent_of_their_mean_size": 13.7}, "HSE06-D3 against r²SCAN+rVV10": {"on_each_member's_sign": {"agree": 4, "disagree": 0}, "on_each_pair's_order": {"agree": 5, "disagree": 0, "too_close_to_tell": 1}, "mean_difference": -0.208, "mean_absolute_difference_as_percent_of_the_mean_size": 49.4, "mean_absolute_difference_in_changes_between_members_as_percent_of_their_mean_size": 42.7}, "ωB97M-V against r²SCAN+rVV10": {"on_each_member's_sign": {"agree": 4, "disagree": 0}, "on_each_pair's_order": {"agree": 5, "disagree": 0, "too_close_to_tell": 1}, "mean_difference": -0.105, "mean_absolute_difference_as_percent_of_the_mean_size": 25.0, "mean_absolute_difference_in_changes_between_members_as_percent_of_their_mean_size": 25.8}}}]}